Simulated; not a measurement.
{"formula": "Fr2GeP2", "space_group": "Ibam", "property": "Bader charges", "method": {"name": "r²SCAN+rVV10, with Bader's analysis of the density", "program": "our DFT code", "known_error": "In our tests on over 100 crystals, our DFT code's and VASP's mean charges of an element differed by 0.01 e in the median, and by about 0.3 e at most, in perchlorates, where our DFT code's match a calculation with all the electrons."}, "notes": ["A Bader charge is not an oxidation state: in a salt it's usually smaller, and in an alloy it also counts how the atoms share the space.", "Our own script averages the atoms' charges, and gives any maximum of the density on a bond between two like atoms of a non-metal or metalloid to those atoms.", "The values leave out spin–orbit coupling.", "The remaining notes are on the crystal's structure and ground state.", "Nearly all the compounds of Fr from which the hull is built are copies of like elements' compounds, so a missing competing phase is likelier than usual.", "The gap in r²SCAN+rVV10 is typically 20 to 30% too narrow, by our tests."], "structure": {"cell": {"a": 7.554, "b": 14.504, "c": 6.4}, "sites": [["Fr", "8j", 0.1659, 0.3503, 0], ["Ge", "4a", 0, 0, 0.25], ["P", "8j", 0.1566, 0.0879, 0]], "relaxed_in": "r²SCAN+rVV10", "starting_structure": "a guess, made by putting other elements into another crystal's structure, with its cell estimated from like compounds, by learned potentials and a fit to DFT's volumes"}, "values": {"mean_charges_e": {"Fr": 0.75, "Ge": 0.65, "P": -1.07}, "mean_basin_volumes_Å3": {"Fr": 43.7, "Ge": 16.0, "P": 35.8}}, "ground_state": {"method": "r²SCAN+rVV10", "program": "our DFT code", "energy_above_hull_meV_per_atom": 0, "magnetic_order": "none"}, "run_times": {"this_property": ["Our DFT code, r²SCAN+rVV10 single point with Bader charges (10 atoms, 120 k-points): 84 s on 4 vCPUs (Intel Xeon)."]}}